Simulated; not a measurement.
{"formula": "Ra2Au", "space_group": "Pnnm", "property": "Bader charges", "method": {"name": "r²SCAN, with Bader's analysis of the density", "program": "our DFT code", "known_error": "In our tests on over 100 crystals, our DFT code's and VASP's mean charges of an element differed by 0.01 e in the median, and by about 0.3 e at most, in perchlorates, where our DFT code's match a calculation with all the electrons."}, "notes": ["A Bader charge is not an oxidation state: in a salt it's usually smaller, and in an alloy it also counts how the atoms share the space.", "Our own script averages the atoms' charges, and gives any maximum of the density on a bond between two like atoms of a non-metal or metalloid to those atoms.", "Electrons between the atoms, as in an electride, count as an atom's unless the density has a maximum there.", "The values leave out spin–orbit coupling.", "The remaining notes are on the crystal's structure and ground state.", "Nearly all the compounds of Ra from which the hull is built are copies of like elements' compounds, so a missing competing phase is likelier than usual."], "structure": {"cell": {"a": 7.928, "b": 8.135, "c": 4.968}, "sites": [["Ra", "4g", 0.2808, 0.315, 0], ["Au", "2a", 0, 0, 0]], "relaxed_in": "r²SCAN", "starting_structure": "a guess, made by putting other elements into another crystal's structure, with its cell estimated from like compounds, by learned potentials and a fit to DFT's volumes"}, "values": {"mean_charges_e": {"Ra": 0.85, "Au": -1.7}, "mean_basin_volumes_Å3": {"Ra": 54.0, "Au": 52.2}}, "ground_state": {"method": "r²SCAN", "program": "our DFT code", "energy_above_hull_meV_per_atom": 0, "magnetic_order": "none"}, "run_times": {"this_property": ["Our DFT code, r²SCAN single point with Bader charges (6 atoms, 300 k-points): 44 s on 4 vCPUs (Intel Xeon)."]}}